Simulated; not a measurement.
{"formula": "Rb3AcTa2O8", "space_group": "P-3m1", "property": "effective masses", "method": {"name": "r²SCAN without spin–orbit coupling or phonons, as the bare bands' conductivity masses, averaged over each edge's carriers at 300 K", "program": "The DFT code and BoltzTraP2 26.3.1"}, "notes": ["A carrier's mass is the harmonic mean over directions.", "The distance to the next band is the least at one k-point, among the states within 0.1 eV of the edge.", "The remaining notes are on the crystal's structure and ground state.", "In a wide-gap oxide of Ti, V, Nb, Ta, Mo or W, the gap in r²SCAN is typically 0 to 15% below the measured edge of absorption, by our tests."], "caution": "Some of these results are doubtful; see the notes after them.", "values": {"electron_mass_mₑ": 0.5, "electron_masses_by_direction_mₑ": {"in the ab plane": 0.46, "along c": 0.59}, "electron_density_of_states_mass_mₑ": 0.5, "effective_density_of_conduction_states_at_300_K_per_cm3": 8.8e+18, "conduction_bottom_at": "Γ", "distance_to_the_next_conduction_band_eV": 0.73, "hole_mass_mₑ": 8.2, "hole_masses_by_direction_mₑ": {"in the ab plane": 12, "along c": 5.0}, "hole_density_of_states_mass_mₑ": 13, "effective_density_of_valence_states_at_300_K_per_cm3": 1.2e+21, "valence_top_at": "M", "distance_to_the_next_valence_band_eV": 0.0}, "structure": {"cell": {"a": 6.428, "c": 8.084}, "sites": [["Rb", "1a", 0, 0, 0], ["Rb", "2d", "1/3", "2/3", 0.3184], ["Ac", "1b", 0, 0, 0.5], ["Ta", "2d", "1/3", "2/3", 0.7722], ["O", "2d", "1/3", "2/3", 0.995], ["O", "6i", 0.1766, 0.8234, 0.6882]], "relaxed_in": "r²SCAN", "starting_structure": "a guess, made by putting other elements into a known structure and scaling its cell"}, "ground_state": {"method": "r²SCAN", "program": "dft", "energy_above_hull_meV_per_atom": 36, "magnetic_order": "none"}, "notes_on_the_results": {"on_the_method": {"known_error": "We have no test on bands as narrow as its holes', whose masses depend strongly on the functional, and whose real carriers often hop as small polarons, while in our tests the electrons' masses of 12 semiconductors were 8% off HSE06's."}}, "run_times": {"this_property": ["r²SCAN single point with band energies (14 atoms, 36 k-points, bands at 31 k-points): 28 s on 4 vCPUs (Intel Xeon).", "r²SCAN single point with band energies, 4 runs (14 atoms, 36 k-points): from 16 s (bands at 69 k-points) to 59 s (bands at 320 k-points) on 16 vCPUs (Intel Xeon), summing to 2.3 min.", "BoltzTraP2, band interpolation and Boltzmann transport (14 atoms, 6 bands, 261 irreducible k-points): 6 s on 4 vCPUs (AMD EPYC).", "Together these used 39 vCPU-minutes."]}}